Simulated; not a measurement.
{"reaction": "Sc(N(CH3)2)3 + BH3 → ScH(N(CH3)2)2 + BH2N(CH3)2", "what": "Exchange of ligands in the gas: N(CH3)2 on Sc changes places with H on the B of BH3.", "about": "One reaction of two uncharged molecules in the gas. The first is a precursor for atomic layer or chemical vapour deposition, a fragment of one or the product of its earlier exchanges, and the other a co-reactant, etchant, by-product or radical that it may meet. Such reactions run where doses overlap, and are only analogues of those on a surface. The reaction was listed by rule, so the same pair may react faster in another way, and its molecules may never have been made. Each is taken as a monomer, though some, such as BH3 and many of Al's, dimerise. Formulas show which atoms are joined, and no multiple bonds.", "method": {"program": "PySCF 2.15.1, in Gaussian basis sets with density fitting. Elements beyond Kr have scalar-relativistic core potentials, and lighter ones no relativity.", "search": "The learned potential OrbMol-v2 searched each molecule's shapes, conformers and spins. It sought the path from random guesses with the bonds half made, and by drawing the free molecules together, and followed each saddle down on both sides. Isomers of one complex are taken to interconvert freely.", "structures": "The lowest few forms of each molecule and the lowest path's saddles were relaxed in ωB97X-D3(BJ), in def2-TZVP with def2-SVP on C and H. So were that path's intermediates, and the reactants' complex and the deepest one where the potential binds them by over 34 kJ/mol, in one whole spin. That functional also gave the harmonic vibrations (by finite differences), the dipoles, the Mayer bond orders and the Hirshfeld charges, whose free atoms are spherical, spin-restricted Hartree–Fock ones.", "energies": "Single points on those structures in def2-TZVPD, with no counterpoise correction. ωB97M-V is the main method, and each molecule has the spin that is lowest in it. Open shells are unrestricted, and so is a singlet saddle, pair's complex or molecule with a partly filled d shell, where ωB97X-D3(BJ) finds that lower. Those states were tested for stability only in that functional, from which the others start. The d⁰ molecules of Cr, Ru and Os were tested too, unless a doubt says otherwise, but are taken as open shells only where all four functionals prefer that by 8 kJ/mol or more, since exact exchange favours it. Other singlet molecules are restricted and untested. r²SCAN has no exact exchange, and usually puts barriers too low. Spin–orbit coupling is left out, but for the levels of free O, OH and halogen atoms, which are from separate first-order PBE0 runs in our DFT code.", "thermal_terms": "Ideal gases at 1 bar, of rigid rotors with unscaled harmonic vibrations, each in one conformer. The entropy of modes under about 100 cm⁻¹ is damped by Grimme's formula. All the methods share these terms.", "rates": "Transition-state theory from the free reactants over each saddle, with Eckart's tunnelling. That is in series with their meeting, as hard spheres 5 Å across, and with the products' parting, by detailed balance with such a meeting (or for a single product, with its falling apart at kT/h). They're forward rates, in the limit of high pressure, with any complex in a steady state. An error of 10 kJ/mol changes one eightfold at 300 °C. The shared entropies' error can be tenfold too, and isn't in the spread."}, "known_errors": ["Against measurements on small molecules, ωB97M-V missed three of our five marks. Its reaction enthalpies are off by 7 kJ/mol on average (8%) in 27 cases with no transition metal, which passed, and by 20 (24%) in 14 with one, which missed. Its 16 rates of abstraction are off threefold on average, which passed. Its 12 other rates are off twentyfold, and their changes between like cases by 106%, which missed. The worst are its only two of transition metals: Ti(NMe2)4 with NH3 is ten million times too slow, for no known reason, and Fe(CO)4 with H2, which changes spin, 20,000 times too fast. Its 20 activation energies are off by 7 kJ/mol (42%), which missed. In that order CCSD(T), which lacks that Ti case, is off by 6%, 16%, elevenfold, eightfold and 21%. Four more cases have no calculated rate. Nearly all the rates are of silanes and germanes, and none is of Mo, W, Ru, Rh or Ir, nor of an exchange between centres, a silylation, an addition to an oxo or a transfer of O.", "In 47 random cases with a rate, most of them small, a separate search from other random starts gave one over ten times higher in 1 (2%), by 300,000 times, and over ten times lower in 2.", "DFT refines only the potential's lowest saddle for a stage, unless that fails. "], "molecules": {"Sc(N(CH3)2)3": {"spin": "singlet", "reacting_bonds": ["Sc–N 2.00 Å, order 0.88"], "charges_e": ["Sc +0.68"], "dipole_D": 0.02, "symmetry_number": 6}, "BH3": {"spin": "singlet", "reacting_bonds": ["B–H 1.20 Å, order 0.98"], "charges_e": ["B +0.18"], "dipole_D": 0.0, "symmetry_number": 6}, "ScH(N(CH3)2)2": {"spin": "singlet", "reacting_bonds": ["Sc–H 1.87 Å, order 0.95"], "charges_e": ["Sc +0.64"], "dipole_D": 1.93, "symmetry_number": 2}, "BH2N(CH3)2": {"spin": "singlet", "reacting_bonds": ["B–N 1.39 Å, order 1.45"], "charges_e": ["B +0.10"], "dipole_D": 2.03, "symmetry_number": 2}}, "reaction_enthalpy_at_298_K_kJ_mol": {"ωB97M-V": -72.5, "PW6B95-D3(BJ)": -71.8, "PBE0-D3(BJ)": -71.4, "r²SCAN-D4": -67.7, "range": "4.8 kJ/mol, 7% of their mean size", "signs": "agree"}, "of_which_zero_point_kJ_mol": 7.4, "reaction_entropy_at_298_K_J_mol_K": 12.9, "ωB97M-V_reaction_free_energy_at_1_bar_kJ_mol": {"100 °C": -78.1, "200 °C": -80.4, "300 °C": -82.9, "400 °C": -85.4}, "paths": [{"whole_spin": "singlet", "tries": 100, "path": "The lowest found. A lower one may exist.", "stages": [{"no_barrier": "On the potential the free reactants can fall together into an intermediate with both the old and the new bonds with no barrier. ωB97X-D3(BJ) single points at 26 places on that approach, from +4 to -266 kJ/mol over those molecules in their lowest spins, show none over 4 kJ/mol, though one between two of them wouldn't show, and that functional and basis tend to bind more than ωB97M-V does."}, {"no_barrier": "On the potential the free products can fall together into an intermediate with both the old and the new bonds with no barrier. ωB97X-D3(BJ) single points at 27 places on that approach, from +5 to -201 kJ/mol over those molecules in their lowest spins, show none over 4 kJ/mol, though one between two of them wouldn't show, and that functional and basis tend to bind more than ωB97M-V does."}], "lowest_complexes_found": [{"what": "an intermediate with both the old and the new bonds", "enthalpy_over_the_free_reactants_at_298_K_kJ_mol": {"ωB97M-V": -243.0, "PW6B95-D3(BJ)": -247.9, "PBE0-D3(BJ)": -252.4, "r²SCAN-D4": -247.8, "range": "9.4 kJ/mol, 4% of their mean size", "signs": "agree"}, "entropy_at_298_K_J_mol_K": -159.0, "parting": ["Sc–N 2.18 Å, order 0.44", "B–H 1.25 Å, order 0.78"], "forming": ["Sc–H 2.22 Å, order 0.18", "B–N 1.58 Å, order 0.78"], "other_bonds_between_the_two": ["Sc–B 2.36 Å, order 0.32", "Sc–H 2.23 Å, order 0.18"], "charge_on_the_first_reactants_atoms_e": 0.23}]}], "rates": {"no_saddle": "The methods enter only by the reaction's free energy, so their agreement says nothing of the rate's error.", "°C": [100, 200, 300, 400], "log10_rate_constant_cm3_per_molecule_and_s": {"hard spheres": [-9.2, -9.2, -9.1, -9.1]}, "ωB97M-V_log10_chance_per_collision": [0.0, 0.0, 0.0, 0.0], "ωB97M-V_limited_at_300_°C_by": "the reactants' meeting, so this is only a ceiling, and the need to line up can make the real rate far lower"}, "doubts": ["Some of these results are doubtful; see the notes after them."], "notes_on_the_results": {"doubts": ["At 100 °C and 1 bar a complex's free energy in ωB97M-V is 106 kJ/mol under both the free reactants' and the products'. So once collisions have cooled it the pair can be held there, and the products may come far more slowly than this rate, which counts only free reactants."]}, "run_times": ["search over shapes, conformers and spins, with the learned potential OrbMol-v2 (28 atoms): 89 s on 16 vCPUs (AMD EPYC).", "ωB97X-D3(BJ) relaxations and vibrations, and single points in four functionals, in PySCF (28 atoms): 1,574 s on 16 vCPUs (AMD EPYC).", "search over shapes, conformers and spins, with the learned potential OrbMol-v2, 3 runs (4 to 20 atoms): 12 to 65 s each on 4 vCPUs (AMD EPYC, Intel Xeon).", "ωB97X-D3(BJ) relaxations and vibrations, and single points in four functionals, in PySCF, 2 runs (4 to 12 atoms): 14 to 255 s each on 4 vCPUs (AMD EPYC).", "ωB97X-D3(BJ) relaxations and vibrations, and single points in four functionals, in PySCF (20 atoms): 1,076 s on 8 vCPUs (AMD EPYC).", "search for a reaction's path, with the learned potential OrbMol-v2 (32 atoms): 1,321 s on 16 vCPUs (AMD EPYC).", "ωB97X-D3(BJ) single points along a path, in PySCF, 2 runs (32 atoms): 763 to 1,101 s each on 16 vCPUs (AMD EPYC).", "ωB97X-D3(BJ) relaxation of a complex, its vibrations, and single points in four functionals, in PySCF (32 atoms): 3,957 s on 16 vCPUs (AMD EPYC)."]}